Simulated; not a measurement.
{"film": "amorphous In–Ga oxide (In:Ga = 1:1)", "defect": "one added O", "series": "Added O atoms in amorphous In–Ga oxide (In:Ga = 1:1), from site to site", "method": "Plane-wave PAW DFT in our DFT code, at the one k-point (¼, ¼, ¼) and at the film's own fixed lattice. r²SCAN found the structures, with the middle of a smooth cutoff at 330 eV in the searches and then at 540 eV. HSE06, DD-PBE0 and HISS are single points at those structures, at 510 eV. DD-PBE0 has 1/ε∞ = 0.275 of exact exchange, by the film's calculated ε∞, and HISS is a double range-separated hybrid. An even number of electrons was relaxed without spin, and then tested for a lower magnetic state in r²SCAN, but in the hybrids only at a peroxide's saddles with a narrow gap. \"HSE06, relaxed\" is no single point, but has each structure converged again in HSE06. At each charge DFT relaxed starting structures about the site. Where a first round of those gave a form of the wanted sort, with an even number of electrons, a learned potential proposed more. The lowest form of that sort was taken, which needn't be the lowest in the cell. Where hops were searched, it then settled, step by step, into any lower minimum that it reaches with its charge kept, either over less than 0.2 eV or, if that minimum is no hop away, by a way no higher than its lowest hop. The film wasn't annealed about it. At −2 the added O is an oxide ion like the rest, and is taken to be the one that is left over when all O are matched to the perfect film's sites by the least movement. At 0 two O are bonded, as a peroxide. The first starts lay within about 3.5 Å of the chosen O, and were followed wherever they relaxed to. The charge −1, which has one hole within 4.2 Å of the added O, was searched from their forms. A single hole counts as trapped if two atoms have at least 0.45 of its spin in r²SCAN, by Hirshfeld's moments. r²SCAN tends to spread a hole, and to distort the film too little about it. It may find none where a hybrid would, and the hybrids' single points may bind one too weakly. That, or a missed form, would make the correlation energy U too low. So a hole was also relaxed in HSE06 directly, with the metals pushed back from one O near the defect, and the spin set there. It began from r²SCAN's lowest minimum, or from the form with no hole, and r²SCAN's starts may include its result. In \"HSE06, relaxed\", levels and comparisons between sites take the lower of the two forms, unless that hole went over 4.2 Å away. Where it's over 0.1 eV the lower, those comparisons leave out the other methods' values that involve this charge, as a film's means always do. They leave out those values in every method where HSE06's hole didn't stay at the defect, and r²SCAN's lies over 0.2 eV above one that spread or went elsewhere. A hop moves the defect by over 1.5 Å, or changes which anions are bonded to each other. It keeps its charge all the way, and in r²SCAN has a barrier back of at least 0.15 eV. Ways on which the charge leaves for a band weren't aimed at, and don't count. An oxide ion often moves by pushing on the next, so any O within 3 Å of it may make that move. But where the spare's own place moves no more than 1.5 Å, it's called a rearrangement, and isn't ranked among the ion's hops. A peroxide's paths were searched without spin, so a lower one on which its two holes part would be missed. A hop's barrier is r²SCAN's highest saddle over the start, with no zero-point energy or correction for images. Where it has several, those within 0.1 eV of that one were tested too, and some lower ones, as where its prefactor is large. So was every saddle at which a peroxide's bond is over 1.6 Å long, or shared with a third O, as the hybrids raise those. Its rate adds the waiting time over any of them that lengthens the wait by a quarter or more in some method. An untested one may still be the slowest. A rate is along that one way, and counts no time in any minimum but the start. A hop's end may fall further. A single hop may be undone, so these aren't the activation energies of diffusion. Climbing-image nudged elastic bands (NEBs) ran towards the likeliest neighbouring minima. A saddle was sought at each hump, and any that converged was relaxed down both sides, until saddles, or NEBs with no hump, joined the two ends, or a few rounds had run. The lowest hops found are given, with each sort of end in turn. Rates are from harmonic transition-state theory with quantum modes and no thermal expansion, times Skodje and Truhlar's tunnelling factor for a parabolic barrier. A prefactor is one saddle's rate divided by exp(−barrier/kT), so it includes the zero-point energy, which the barrier leaves out. Every method's rate has r²SCAN's prefactor, in which any other mode within 15 cm⁻¹ of zero counts as 15. The modes are the whole cell's, at the lower cutoff. Structures and charges are r²SCAN's. A way that was still unjoined after a few rounds of NEBs was dropped, unless those put it under every joined hop, in which case more were run. In, Ga and Zn count as bonded to O, F or N within 2.65, 2.35 and 2.5 Å, and to Cl within 0.35 more. Two anions are bonded within 2.1 Å, or 2.3 with Cl. A metal's count of O leaves out an added O₂. Its bond to O is broken or made if it passes that length by 0.15 Å on both sides.", "film's_making": "The film is modelled by 8 cubic, periodic and stoichiometric cells of 180 atoms, with no surface and no hydrogen of their own. A learned potential cooled each from a melt, at 10 K/ps from 1,900 to 700 K, at no pressure. r²SCAN relaxed the cells to zero pressure, though a cube keeps a shear stress of about 1 GPa, and aged them: it put a vacancy (neutral, and +2) or a proton at each O, or a hydride beside each metal atom, relaxed, undid that and relaxed again, and kept any form that was over 0.04 eV lower with no O–O or metal–metal bond. A wider search can still find lower ones. A sputtered or ALD film isn't made so, and its structure may differ.", "known_errors": "At 14 sites of seven such defects in two compositions, r²SCAN's search was repeated with about twice the starts and paths. Two, of F and Cl in an O's place, found lower starts and hadn't ended. Of the others' 14 lowest barriers, eight stayed within 0.05 eV, and six fell, by 3 to 23%, so a lower hop is often missed. Converged again in cells four times as large, in r²SCAN at the lower cutoff, 13 barriers moved by 0.06 eV (root mean square; 4% of their mean), and one of them by about 20%. Another, which moves 26 atoms, didn't converge there. At the same structures, 94 r²SCAN barriers, none of them O₂'s, differed in VASP by 0.05 eV (root mean square; 4% of their mean), and the oxide ion's by 9%. Against the RPA at the same structures, 131 barriers of F, Cl, N₂ and the oxide ion differed by 8% in r²SCAN, 4% in HSE06, 5% in DD-PBE0 and 14% in HISS (root mean squares, over their mean of 1.3 eV). But 31 of a peroxide were on average 5% under the RPA's in r²SCAN, and 28% over it in HSE06, 33% in DD-PBE0 and 55% in HISS. These defects' prefactors weren't tested, and nor was the harmonic approximation.", "lab_check": "We know of no measured barrier or rate that is surely this defect's, so these values are unchecked.", "cell": {"atoms": "In36 Ga36 O108", "side_Å": 13.21, "film's_density_g/cm³": 6.02}, "site": "cell 2, site 133, an O that was chosen at random, apart from its cell's others", "charges": [{"charge": "−2", "start": {"it_is": "an oxide ion", "its_anions": [{"atom": "O", "its_metals_(and_how_many_O_each_has)": "Ga at 1.84 Å (4 O), Ga at 1.88 Å (6 O), In at 2.37 Å (6 O)", "Bader_charge_e": -1.3}]}, "other_charges'_lowest_forms,_with_electrons_at_the_conduction_edge": {"0": {"away_Å": 1.6, "over_this_start,_with_that_move_but_no_barrier_eV": {"r²SCAN": 1.6, "HSE06": 1.84, "DD-PBE0": 2.64, "HISS": 2.63, "HSE06, relaxed": 1.93}}, "−1": {"away_Å": 0.8, "over_this_start,_with_that_move_but_no_barrier_eV": {"r²SCAN": 0.89, "HSE06": 1.2, "DD-PBE0": 1.6, "HISS": 1.63, "HSE06, relaxed": 1.26}}}, "search": "22 relaxations at neighbouring places, 16 NEBs and 16 saddles, some of which may be the same", "hops": [{"hop": "the spare oxide ion moves on", "the_spare's_place_moves,_whichever_O_takes_it,_by_Å": 3.74, "saddles_on_the_way": 2, "film's_change": {"furthest_move": "O by 1.84 Å", "move_over_0.5_Å": "6 O, 2 In and 1 Ga", "bonds_broken": "4 In–O and 1 Ga–O", "bonds_made": "2 In–O and 4 Ga–O"}, "saddle": {"its_unstable_mode_moves_most": "O", "moving_O's_metals": "Ga at 1.98 Å (6 O), In at 2.07 Å (6 O), Ga at 2.26 Å (6 O), In at 2.59 Å (8 O)", "atoms_within_3.5_Å_of_the_moving_O_xyz": "O 0.00 0.00 0.00; Ga -0.64 0.01 -1.88; In 0.72 0.69 1.81; Ga 1.52 -1.64 -0.35; O -2.02 -1.03 -1.07; In -2.42 0.89 0.22; O 0.94 -1.12 -2.22; O 2.09 -0.89 1.39; O 0.19 1.84 -2.06; O -1.04 1.91 1.95; O 0.22 -2.95 -0.34; O 2.09 2.06 0.71; Ga -1.60 -2.57 -0.22; Ga 1.42 2.73 -0.95; O -1.65 2.96 -0.47; O -2.51 1.17 -2.05; O 3.20 -0.80 -1.06", "imaginary_wavenumber_cm⁻¹": 172}, "end": {"it_is": "an oxide ion", "its_anions": [{"atom": "O", "its_metals_(and_how_many_O_each_has)": "Ga at 1.86 Å (4 O), Ga at 1.98 Å (6 O), In at 2.14 Å (5 O)", "Bader_charge_e": -1.3}]}, "end_over_the_start_eV": {"r²SCAN": 0.07, "HSE06": 0.06, "DD-PBE0": 0.08, "HISS": 0.19, "HSE06, relaxed": 0.07}, "barrier_eV": {"r²SCAN": 0.88, "HSE06": 0.91, "DD-PBE0": 0.93, "HISS": 1.01, "HSE06, relaxed": 0.91}, "barrier's_range_across_methods": {"eV": 0.13, "percent_of_their_mean": 14}, "zero-point_change_eV": -0.04, "other_saddles_that_slow_it": [{"over_r²SCAN's_highest_eV": {"r²SCAN": -0.16, "HSE06": -0.3, "DD-PBE0": -0.33, "HISS": -0.47}, "imaginary_wavenumber_cm⁻¹": 138, "zero-point_change_eV": 0.01, "prefactor_THz": {"100 °C": 1.4, "250 °C": 1.6, "400 °C": 1.7}}], "rates": {"100 °C": {"prefactor_THz": 41.0, "log10_of_the_rate_per_second": {"r²SCAN": 1.7, "HSE06": 1.3, "DD-PBE0": 1.1, "HISS": 0.0, "HSE06, relaxed": 1.3}, "range_in_decades": 1.7}, "250 °C": {"prefactor_THz": 37.0, "log10_of_the_rate_per_second": {"r²SCAN": 4.9, "HSE06": 4.8, "DD-PBE0": 4.6, "HISS": 3.8, "HSE06, relaxed": 4.8}, "range_in_decades": 1.0}, "400 °C": {"prefactor_THz": 36.0, "log10_of_the_rate_per_second": {"r²SCAN": 6.6, "HSE06": 6.7, "DD-PBE0": 6.6, "HISS": 6.0, "HSE06, relaxed": 6.7}, "range_in_decades": 0.7}}, "notes": ["Its rates count the other saddle given too, while the barrier and the prefactor beside them are those of r²SCAN's highest alone. A height over it is from single points at both saddles, as the search left them, with spin tested only at a narrow gap. Relaxed HSE06 takes HSE06's."]}, {"hop": "the spare oxide ion moves on", "the_spare's_place_moves,_whichever_O_takes_it,_by_Å": 3.67, "saddles_on_the_way": 1, "film's_change": {"furthest_move": "O by 1.60 Å", "move_over_0.5_Å": "5 O, 1 Ga and 1 In", "bonds_broken": "1 In–O and 3 Ga–O", "bonds_made": "2 In–O and 4 Ga–O"}, "saddle": {"its_unstable_mode_moves_most": "O", "moving_O's_metals": "Ga at 1.84 Å (4 O), In at 2.25 Å (6 O)", "atoms_within_3.5_Å_of_the_moving_O_xyz": "O 0.00 0.00 0.00; Ga 0.26 0.21 1.81; In 1.50 0.13 -1.67; Ga -1.52 -2.20 -0.01; Ga 0.97 2.52 0.03; O 1.97 -0.56 1.85; Ga 1.70 -2.06 0.75; O 0.00 -2.66 0.95; O -2.64 0.75 -0.84; O -0.22 -0.32 -2.90; O 2.58 1.39 -0.04; O 0.72 2.09 1.94; O 0.86 2.17 -1.86; O 2.45 -1.66 -0.97; O -2.57 -1.49 1.35; O -0.66 -0.25 3.31; Ga -2.24 2.51 -0.69; In -2.35 -0.48 -2.51", "imaginary_wavenumber_cm⁻¹": 142}, "end": {"it_is": "an oxide ion", "its_anions": [{"atom": "O", "its_metals_(and_how_many_O_each_has)": "Ga at 1.83 Å (4 O), Ga at 1.87 Å (4 O), Ga at 1.98 Å (5 O)", "Bader_charge_e": -1.3}]}, "end_over_the_start_eV": {"r²SCAN": 0.73, "HSE06": 0.83, "DD-PBE0": 0.86, "HISS": 1.03, "HSE06, relaxed": 0.8}, "barrier_eV": {"r²SCAN": 1.05, "HSE06": 1.11, "DD-PBE0": 1.14, "HISS": 1.28, "HSE06, relaxed": 1.1}, "barrier's_range_across_methods": {"eV": 0.23, "percent_of_their_mean": 20}, "zero-point_change_eV": -0.05, "rates": {"100 °C": {"prefactor_THz": 51.0, "log10_of_the_rate_per_second": {"r²SCAN": -0.5, "HSE06": -1.3, "DD-PBE0": -1.7, "HISS": -3.6, "HSE06, relaxed": -1.1}, "range_in_decades": 3.1}, "250 °C": {"prefactor_THz": 43.0, "log10_of_the_rate_per_second": {"r²SCAN": 3.5, "HSE06": 2.9, "DD-PBE0": 2.6, "HISS": 1.3, "HSE06, relaxed": 3.1}, "range_in_decades": 2.2}, "400 °C": {"prefactor_THz": 40.0, "log10_of_the_rate_per_second": {"r²SCAN": 5.7, "HSE06": 5.3, "DD-PBE0": 5.0, "HISS": 4.0, "HSE06, relaxed": 5.4}, "range_in_decades": 1.7}}}], "barriers_of_the_other_hops_that_were_found,_in_r²SCAN_at_the_lower_cutoff_eV": [1.37]}, {"charge": "0", "start": {"it_is": "a peroxide ion", "bonds": ["O–O at 1.481 Å"], "its_anions": [{"atom": "O", "its_metals_(and_how_many_O_each_has)": "Ga at 1.96 Å (4 O), Ga at 2.01 Å (5 O)", "Bader_charge_e": -0.76}, {"atom": "O", "its_metals_(and_how_many_O_each_has)": "Ga at 1.89 Å (4 O)", "Bader_charge_e": -0.68}]}, "other_charges'_lowest_forms,_with_electrons_at_the_conduction_edge": {"−1": {"away_Å": 1.9, "over_this_start,_with_that_move_but_no_barrier_eV": {"r²SCAN": -0.7, "HSE06": -0.64, "DD-PBE0": -1.04, "HISS": -1.0, "HSE06, relaxed": -0.67}}, "−2": {"away_Å": 1.6, "over_this_start,_with_that_move_but_no_barrier_eV": {"r²SCAN": -1.6, "HSE06": -1.84, "DD-PBE0": -2.64, "HISS": -2.63, "HSE06, relaxed": -1.93}}}, "search": "36 relaxations at neighbouring places, 19 NEBs and 25 saddles, some of which may be the same", "hops": [{"hop": "the O–O bond passes to another pair of O", "saddles_on_the_way": 2, "film's_change": {"furthest_move": "O by 2.29 Å", "move_over_0.5_Å": "4 O", "bonds_broken": "1 Ga–O", "bonds_made": "2 In–O and 1 Ga–O"}, "saddle": {"its_unstable_mode_moves_most": "O", "bonds": ["O–O at 1.908 Å", "O–O at 1.915 Å"], "its_anions": [{"atom": "O", "its_metals_(and_how_many_O_each_has)": "Ga at 1.93 Å (4 O), Ga at 1.97 Å (4 O), Ga at 2.02 Å (5 O)", "Bader_charge_e": -1.08}, {"atom": "O", "its_metals_(and_how_many_O_each_has)": "Ga at 2.06 Å (5 O), In at 2.16 Å (6 O), In at 2.22 Å (6 O), In at 2.27 Å (6 O)", "Bader_charge_e": -1.08}, {"atom": "O", "its_metals_(and_how_many_O_each_has)": "In at 2.29 Å (6 O), In at 2.33 Å (6 O)", "Bader_charge_e": -0.64}], "moving_O's_metals": "In at 2.29 Å (6 O), In at 2.33 Å (6 O)", "atoms_within_3.5_Å_of_the_moving_O_xyz": "O 0.00 0.00 0.00; O -0.12 -0.57 1.82; O 0.09 0.57 -1.83; In 1.92 1.05 -0.66; In -2.04 0.29 -1.09; Ga -1.80 -1.46 1.48; Ga 1.78 -1.27 1.74; O -2.35 1.54 0.60; O 2.83 -0.68 0.17; O 0.93 2.94 -0.66; O -2.98 -1.11 0.05; O 1.41 -2.80 0.69; Ga 0.27 0.81 3.16", "imaginary_wavenumber_cm⁻¹": 314}, "end": {"it_is": "a peroxide ion", "bonds": ["O–O at 1.505 Å"], "its_anions": [{"atom": "O", "its_metals_(and_how_many_O_each_has)": "In at 2.19 Å (5 O), In at 2.36 Å (6 O)", "Bader_charge_e": -0.68}, {"atom": "O", "its_metals_(and_how_many_O_each_has)": "Ga at 2.05 Å (5 O), In at 2.17 Å (6 O), In at 2.24 Å (6 O)", "Bader_charge_e": -0.79}]}, "end_over_the_start_eV": {"r²SCAN": 0.31, "HSE06": 0.31, "DD-PBE0": 0.3, "HISS": 0.3, "HSE06, relaxed": 0.3}, "barrier_eV": {"r²SCAN": 0.89, "HSE06": 1.19, "DD-PBE0": 1.23, "HISS": 1.4, "HSE06, relaxed": 1.19}, "barrier's_range_across_methods": {"eV": 0.51, "percent_of_their_mean": 43}, "zero-point_change_eV": -0.02, "rates": {"100 °C": {"prefactor_THz": 4.5, "log10_of_the_rate_per_second": {"r²SCAN": 0.6, "HSE06": -3.4, "DD-PBE0": -3.9, "HISS": -6.3, "HSE06, relaxed": -3.4}, "range_in_decades": 6.9}, "250 °C": {"prefactor_THz": 4.0, "log10_of_the_rate_per_second": {"r²SCAN": 4.0, "HSE06": 1.2, "DD-PBE0": 0.8, "HISS": -0.9, "HSE06, relaxed": 1.2}, "range_in_decades": 4.9}, "400 °C": {"prefactor_THz": 3.8, "log10_of_the_rate_per_second": {"r²SCAN": 5.9, "HSE06": 3.7, "DD-PBE0": 3.4, "HISS": 2.1, "HSE06, relaxed": 3.7}, "range_in_decades": 3.8}}}], "barriers_of_the_other_hops_that_were_found,_in_r²SCAN_at_the_lower_cutoff_eV": [0.91, 1.59, 1.69, 2.44], "notes": ["In r²SCAN, HSE06, DD-PBE0, HISS and relaxed HSE06, another charge's lowest form lies under the top of every hop that was found, so it may sooner change its charge in a film that has free electrons. Doing so in place may take more."]}], "note_on_the_runs": "A run of rough relaxations has up to four, with the time of all and the steps of the longest.", "run_times": ["rough r²SCAN relaxations of a search, in our DFT code, 15 runs (181 atoms): 537 to 2,117 s each on 4 vCPUs (AMD EPYC, Intel Xeon).", "rough r²SCAN bands, with their saddles and descents, in our DFT code, 35 runs (181 atoms): 244 to 8,135 s each on 4 vCPUs (AMD EPYC, Intel Xeon).", "r²SCAN saddle search and single point, in our DFT code, 3 runs (181 atoms): 256 to 514 s each on 8 vCPUs (AMD EPYC, Intel Xeon).", "single points in HSE06, DD-PBE0, HISS, with the search for lower states, in our DFT code, 6 runs (181 atoms): 42 to 54 s each on one H100.", "HSE06 saddle search and single point, in our DFT code, 3 runs (181 atoms): 36 to 40 s each on one H100.", "r²SCAN relaxation and single point, in our DFT code, 3 runs (181 atoms): 209 to 272 s each on 8 vCPUs (AMD EPYC, Intel Xeon).", "HSE06 relaxation and single point, in our DFT code, 3 runs (181 atoms): 29 to 35 s each on one H100.", "the whole cell's rough r²SCAN force constants, by finite differences, in our DFT code, 6 runs (181 atoms): 205 to 288 s each on one H100.", "single points in r²SCAN, HSE06, DD-PBE0, HISS, with the search for lower states, in our DFT code, 2 runs (181 atoms): 46 to 47 s each on one H100."]}